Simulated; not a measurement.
{"formula": "Y2Mn12GaGe11", "space_group": "P6mm", "property": "magnetic ground state among collinear orders", "method": {"name": "r²SCAN", "program": "dft", "known_error": "On metals of V to Ni other than oxides and halides in our tests, it told rightly whether a magnet has a net moment or is an antiferromagnet in 82 of 96, made strong magnets' net moments 14% too large on average, and gave moments to 13 of 22 that have no magnetic order. Its competing phases and elements may have used any of our builds. Put on one zero, their energies agreed within 0.13 meV per atom in nine of ten, but about one magnetic run in fifty ended in another state."}, "notes": ["The moments are spins alone, and a site's is that within a sphere whose radius is about 0.4 of its atom's shortest bond.", "A label such as Mn1 counts that element's sites, in the structure's order.", "Moments that are too large can reverse the polarisation's sign, as they do in iron.", "In our tests r²SCAN made most magnetic metals' net moments too large, a few by over half. A weak moment can be several times too large, and even a large one may not be real."], "caution": "Some of these results are doubtful; see the notes after them.", "structure": {"cell": {"a": 5.204, "c": 16.281}, "sites": [["Y", "1a", 0, 0, 0], ["Y", "1a", 0, 0, 0.4988], ["Mn", "3c", 0.5, 0, 0.1216], ["Mn", "3c", 0.5, 0, 0.3716], ["Mn", "3c", 0.5, 0, 0.6238], ["Mn", "3c", 0.5, 0, 0.8715], ["Ga", "1a", 0, 0, 0.1734], ["Ge", "1a", 0, 0, 0.3269], ["Ge", "1a", 0, 0, 0.671], ["Ge", "1a", 0, 0, 0.8264], ["Ge", "2b", "1/3", "2/3", 0.245], ["Ge", "2b", "1/3", "2/3", 0.498], ["Ge", "2b", "1/3", "2/3", 0.7478], ["Ge", "2b", "1/3", "2/3", 0.9969]], "relaxed_in": "r²SCAN", "starting_structure": "a guess, made by putting other elements into another crystal's structure, and relaxing or resizing it with learned potentials"}, "values": {"magnetic_order": "ferrimagnetic", "kind_of_order_is_decided_in_this_method": true, "net_moment_μB_per_formula_unit": 0.66, "magnetisation_T": 0.02, "site_moments_μB": {"Mn1": 2.55, "Mn2": 2.59, "Mn3": -2.49, "Mn4": -2.46, "Ga": -0.08, "Ge1": -0.13, "Ge2": 0.14, "Ge3": 0.14, "Ge4": -0.15, "Ge6": 0.15}, "spin_polarisation_at_fermi_level_percent": -21, "list_of_orders": [{"order": "the ground state's order (spins opposed in none of the Mn1–Mn2 pairs at 4.08 Å, all of the Mn1–Mn4 pairs at 4.09 Å and all of the Mn2–Mn3 pairs at 4.12 Å)", "energy_meV_per_magnetic_atom": -12.0}, {"order": "spins opposed in none of the Mn1–Mn2 pairs at 4.08 Å, none of the Mn1–Mn4 pairs at 4.09 Å and all of the Mn2–Mn3 pairs at 4.12 Å", "energy_meV_per_magnetic_atom": -6.4}, {"order": "spins opposed in none of the Mn1–Mn2 pairs at 4.08 Å, all of the Mn1–Mn4 pairs at 4.09 Å and none of the Mn2–Mn3 pairs at 4.12 Å", "energy_meV_per_magnetic_atom": -3.7}, {"order": "parallel spins", "energy_meV_per_magnetic_atom": 0}]}, "ground_state": {"method": "r²SCAN", "program": "dft", "energy_above_hull_meV_per_atom": 52}, "notes_on_the_results": {"notes": ["By their coarse meshes of k-points, the list's energies can be several meV off.", "The polarisation is averaged over about 0.1 eV, and is negative since it favours the minority spin.", "Spins are parallel out to 4.03 Å, and opposed in all of the Mn1–Mn4 pairs at 4.07 Å and in all of the Mn2–Mn3 pairs at 4.11 Å.", "This is the lowest state found from 81 collinear starts. The list's distances and energies, per Mn, are from rougher runs with fewer k-points, on the structure relaxed from parallel spins. With the two compared states relaxed and with the full k-points, this state lies 14.1 meV per Mn below parallel spins. The list leaves out further states, from +4.1 up."]}}